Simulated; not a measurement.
{"formula": "Hf8AgZn3", "space_group": "P4/mmm", "property": "plasma frequency and Fermi velocity", "method": {"name": "r²SCAN", "program": "The DFT code and BoltzTraP2 26.3.1", "known_error": "In our tests on 28 metals, its plasma frequencies missed the measured ones by 13% in the median and were mostly too high, most of all in the magnets Fe and FeSn, at 1.7 and 2.6 times the measured."}, "notes": ["BoltzTraP2 interpolated the bands from 240 irreducible k-points. The sums over the Fermi surface are at 300 K, without spin–orbit coupling. The plasma frequency is Drude's, unscreened. All electrons are taken to have one mean free path λ, which isn't calculated. Correlations that make electrons heavier are left out."], "values": {"plasma_frequency_eV": 3.43, "rms_fermi_velocity_1e5_m_per_s": 3.9, "resistivity_times_mean_free_path_1e-16_ohm_m2": 17.5, "lowest_plasma_frequency_eV": 1.87, "highest_plasma_frequency_eV": 3.98, "resistivity_times_mean_free_path_along_best_axis_1e-16_ohm_m2": 13.1, "resistivity_times_mean_free_path_along_worst_axis_1e-16_ohm_m2": 56.1}, "structure": {"cell": {"a": 3.227, "c": 22.759}, "sites": [["Hf", "2g", 0, 0, 0.1755], ["Hf", "2g", 0, 0, 0.3313], ["Hf", "2h", 0.5, 0.5, 0.0858], ["Hf", "2h", 0.5, 0.5, 0.4218], ["Ag", "1a", 0, 0, 0], ["Zn", "1b", 0, 0, 0.5], ["Zn", "2h", 0.5, 0.5, 0.2535]], "relaxed_in": "r²SCAN", "starting_structure": "a guess, made by putting other elements into another crystal's structure, and relaxing or resizing it with learned potentials"}, "ground_state": {"method": "r²SCAN", "program": "dft", "energy_above_hull_meV_per_atom": 0, "magnetic_order": "none"}, "notes_on_the_results": {"notes": ["The plasma frequency is 3.98 eV in the ab plane and 1.87 along c, with a root mean square of 3.43. On their own k-mesh, these sums have 0.59 states per eV and atom at the Fermi level.", "The resistivity times λ is 13.1 × 10⁻¹⁶ Ω m² in the ab plane and 56.1 along c, with a harmonic mean of 17.5."]}, "run_times": {"this_property": ["r²SCAN single point with band energies (12 atoms, 196 k-points, bands at 55 k-points): 51 s on 4 vCPUs (Intel Xeon).", "r²SCAN single point with band energies, 4 runs (12 atoms, 196 k-points): from 18 s (bands at 102 k-points) to 50 s (bands at 320 k-points) on 16 vCPUs (Intel Xeon), summing to 2.3 min.", "BoltzTraP2, band interpolation and Boltzmann transport, 3 runs (12 atoms, 7 bands): from 4 s (55 irreducible k-points) to 6 s (240 irreducible k-points) on 4 vCPUs (AMD EPYC), summing to 14 s.", "Together these used 41 vCPU-minutes."]}}